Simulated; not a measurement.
{"property": "segregation of a dopant, solute or vacancy to a planar fault", "host": "Mo", "host_structure": "bcc", "fault": "top of the slip by 1/2[1 1 -1] on (1 1 2)", "guest": "Fe on a site of Mo", "series": ["Guests on sites of Mo at the top of the slip by 1/2[1 1 -1] on (1 1 2) in bcc Mo"], "definition": "A segregation energy is that of the cell with the guest at a site, less that with it at the reference, 11.0 Å from the fault's middle. A negative one means that the fault binds the guest. The crystal has slipped by 0.43 of the vector, where its energy is highest, so a negative one lowers the barrier to slip.", "method": "r²SCAN, with plane waves and PAW, in a fixed periodic cell of 102 sites, in which the faults lie 22 Å apart and the guest 8.9 Å from its images. The learned potential PET-MAD, which knows no charge, relaxed 15 starts, with the guest or its neighbours pushed off each site. r²SCAN relaxed every atom, from each ideal site, keeping each start's symmetry, with each atomic plane's centre held sideways. The plane waves faded out smoothly about a cutoff of 510 eV, with Gaussian smearing of 0.2 eV, and energies are taken to zero width. It was relaxed on 4×4×1 k-points, and its energy is on 7×7×2. The DFT code's search for lower electronic states ran on each final structure, on the coarser mesh, and included magnetic ones. PBEsol and RPBE repeated the main sites as single points on r²SCAN's structures, at 390 and 390 eV. The structures were scaled by 0.993 for PBEsol and 1.008 for RPBE, which brings the pure host to that functional's own volume. There is no spin–orbit coupling, and no vibration or temperature. Neighbours are listed out to 3.33 Å, or to 1.22 times the nearest one's distance if that is more.", "known_errors": "These segregation energies haven't been checked against measurements. Wider or longer cells, or denser k-meshes, moved the energies of ten substitutional solutes in nonmagnetic elemental metals by 0.005 eV (5%) on average, and at most by 0.02. Larger cells weren't tried in compounds. A search with three times the starts and no symmetry changed one of 13 cases drawn at random, none of them an interstitial, by over 0.01 eV. That was Ni in TiN, by 0.06, which can leave its site in several directions. A metal's expansion is an estimate, corrected by the finer mesh's stress and a guessed stiffness, and can differ by 0.05 Å from its relaxed structure's.", "segregation_energy_on_the_site_nearest_the_fault's_middle_eV": {"r2SCAN": -0.425, "PBEsol": -0.501, "RPBE": -0.435}, "agreement": "The methods agree on the sign. They span 0.076, or 17% of their mean size.", "sites": [{"height_ang": -0.75, "segregation_energy_eV": {"r2SCAN": -0.425, "PBEsol": -0.501, "RPBE": -0.435}, "r2SCAN": {"without_the_guest": {"neighbours_ang": "2 Mo at 2.701, 3 Mo at 2.724, 2 Mo at 2.729, 1 Mo at 2.857, 3 Mo at 3.147", "bader_charge_e": -0.03}, "neighbours_ang": "2 Mo at 2.629, 2 Mo at 2.660, 2 Mo at 2.677, 1 Mo at 2.724, 1 Mo at 2.864, 1 Mo at 3.054, 2 Mo at 3.099", "move_off_the_site_ang": 0.07, "bader_charge_e": -0.11, "moment_muB": 2.69, "segregation_on_the_coarser_mesh_eV": -0.421}}, {"height_ang": -2.03, "segregation_energy_eV": {"r2SCAN": -0.212, "PBEsol": -0.222, "RPBE": -0.204}, "r2SCAN": {"without_the_guest": {"neighbours_ang": "1 Mo at 2.715, 4 Mo at 2.727, 2 Mo at 2.730, 1 Mo at 2.857, 1 Mo at 3.139, 4 Mo at 3.150", "bader_charge_e": 0.02}, "neighbours_ang": "2 Mo at 2.713, 4 Mo at 2.718, 1 Mo at 2.727, 1 Mo at 2.807, 1 Mo at 3.103, 2 Mo at 3.112, 2 Mo at 3.127", "move_off_the_site_ang": 0.0, "bader_charge_e": -0.03, "moment_muB": 2.81, "segregation_on_the_coarser_mesh_eV": -0.204}}, {"height_ang": -3.32, "segregation_energy_eV": {"r2SCAN": 0.02}, "r2SCAN": {"without_the_guest": {"neighbours_ang": "1 Mo at 2.715, 3 Mo at 2.722, 4 Mo at 2.730, 1 Mo at 3.139, 3 Mo at 3.145, 2 Mo at 3.152", "bader_charge_e": 0.01}, "neighbours_ang": "1 Mo at 2.703, 3 Mo at 2.714, 3 Mo at 2.728, 1 Mo at 2.736, 2 Mo at 3.096, 2 Mo at 3.116, 2 Mo at 3.123", "move_off_the_site_ang": 0.01, "bader_charge_e": -0.01, "moment_muB": 2.8, "segregation_on_the_coarser_mesh_eV": 0.026}}, {"height_ang": -9.74, "segregation_energy_eV": {"r2SCAN": 0.001}, "r2SCAN": {"without_the_guest": {"neighbours_ang": "7 Mo at 2.728, 1 Mo at 2.732, 5 Mo at 3.150, 1 Mo at 3.154", "bader_charge_e": 0.0}, "neighbours_ang": "1 Mo at 2.722, 6 Mo at 2.729, 1 Mo at 2.732, 1 Mo at 3.113, 3 Mo at 3.119, 2 Mo at 3.123", "move_off_the_site_ang": 0.0, "bader_charge_e": 0.01, "moment_muB": 2.89, "segregation_on_the_coarser_mesh_eV": -0.016}}, {"height_ang": -11.03, "role": "the reference", "stands_at_eV": 0.0, "r2SCAN": {"without_the_guest": {"neighbours_ang": "8 Mo at 2.729, 6 Mo at 3.150", "bader_charge_e": 0.0}, "neighbours_ang": "2 Mo at 2.722, 6 Mo at 2.729, 2 Mo at 3.115, 4 Mo at 3.121", "move_off_the_site_ang": 0.0, "bader_charge_e": 0.0, "moment_muB": 2.88}}], "relaxation_volume_at_the_reference_from_the_cell's_pressure_r2SCAN_ang3": -2.8, "clean_fault_r2SCAN": {"energy_mJ_per_m2": 1591, "expansion_along_the_normal_ang": 0.18, "volume_for_each_site_ang3": 15.77}, "perfect_crystal_r2SCAN": {"space_group": "Im-3m (229)", "unstrained_cell_to_which_the_indices_refer": {"a_ang": 3.151, "b_ang": 3.151, "c_ang": 3.151, "alpha": 90.0, "beta": 90.0, "gamma": 90.0}, "bulk_modulus_at_fixed_shape_and_sites_GPa": 272}, "structures_r2SCAN": {"about": "The atoms are those nearest the guest, in Å from it, with z along the fault's normal.", "cell_ang": [[0.0, -8.912, 0.0], [8.186, 4.456, 0.0], [0.646, -2.228, 22.051]], "at_a_height_of_-0.75_ang": ["Fe 0.000 0.000 0.000", "Mo -0.244 2.137 1.511", "Mo -0.252 -2.140 1.508", "Mo -2.657 -0.004 0.072", "Mo 0.929 0.000 -2.495", "Mo -0.878 2.232 -1.189", "Mo -0.875 -2.233 -1.191", "Mo 2.723 0.003 0.069", "Mo 0.668 -0.001 2.785", "Mo -1.780 0.000 -2.482", "Mo 1.827 2.205 -1.182", "Mo 1.826 -2.206 -1.184", "Mo -2.076 0.000 2.875", "Mo 2.496 -2.250 1.579", "Mo 2.498 2.252 1.581", "Mo -2.966 2.201 1.560", "Mo -2.966 -2.201 1.563", "Mo 0.025 2.232 -3.761", "Mo 0.025 -2.232 -3.761", "Mo -3.605 -2.234 -1.206", "Mo -3.606 2.233 -1.204", "Mo 3.654 -0.001 -2.487", "Mo 3.397 -0.001 2.831", "Mo 0.046 4.454 0.094", "Mo -1.145 2.224 4.117", "Mo -1.145 -2.225 4.117", "Mo 1.575 2.223 4.123", "Mo 1.575 -2.223 4.123"], "at_the_reference": ["Fe 0.000 0.000 0.000", "Mo 0.907 0.001 -2.567", "Mo -0.907 -0.001 2.567", "Mo 0.905 2.231 1.282", "Mo -0.905 -2.231 -1.282", "Mo 0.905 -2.232 1.282", "Mo -0.905 2.232 -1.282", "Mo 2.731 0.000 0.001", "Mo -2.731 0.000 -0.001", "Mo 1.802 0.000 2.541", "Mo -1.802 0.000 -2.541", "Mo 1.808 -2.204 -1.270", "Mo -1.808 2.204 1.270", "Mo 1.808 2.204 -1.269", "Mo -1.808 -2.204 1.269", "Mo 3.632 -2.228 1.284", "Mo -3.632 2.228 -1.284", "Mo 3.632 2.228 1.284", "Mo -3.632 -2.228 -1.284", "Mo 0.000 -2.229 -3.853", "Mo 0.000 2.229 3.853", "Mo 0.001 2.229 -3.853", "Mo -0.001 -2.229 3.853", "Mo -3.639 0.000 2.566", "Mo 3.639 0.000 -2.566", "Mo 0.000 -4.456 0.000"]}, "run_times": ["r²SCAN relaxation of the perfect crystal, in the DFT code (1 atoms): 13 s on 8 vCPUs (AMD EPYC).", "r²SCAN single points of the perfect crystal, in the DFT code, in which at least one calculation stopped for want of memory (17 atoms): 650 s on 8 vCPUs (AMD EPYC).", "r²SCAN relaxations and single points along a slip, in the DFT code, 2 runs (17 atoms): 301 to 2,166 s each on 16 vCPUs (AMD EPYC).", "a search of a guest's sites and forms on the learned potential PET-MAD (102 atoms): 47 s on 16 vCPUs (AMD EPYC).", "r²SCAN runs of the wide cell without a guest, in the DFT code, 2 runs (102 atoms): 754 to 820 s each on 16 vCPUs (AMD EPYC, Intel Xeon).", "r²SCAN relaxation and single point of a guest at one site, in the DFT code (102 atoms): 954 s on 32 vCPUs (AMD EPYC).", "r²SCAN relaxation and single point of a guest at one site, in the DFT code, 3 runs (102 atoms): 82 to 87 s each on one H100.", "r²SCAN relaxation and single point of a guest at one site, in the DFT code (102 atoms): 3,182 s on 16 vCPUs (Intel Xeon 6975P-C).", "PBEsol search for the perfect crystal's volume, in the DFT code (1 atoms): 5 s on 8 vCPUs (AMD EPYC).", "PBEsol single points on r²SCAN's structures, in the DFT code (102 atoms): 806 s on 16 vCPUs (Intel Xeon 6975P-C).", "PBEsol single points on r²SCAN's structures, in the DFT code, 2 runs (102 atoms): 31 s each on one H100.", "RPBE search for the perfect crystal's volume, in the DFT code (1 atoms): 6 s on 8 vCPUs (AMD EPYC).", "RPBE single points on r²SCAN's structures, in the DFT code (102 atoms): 913 s on 16 vCPUs (Intel Xeon 6975P-C).", "RPBE single points on r²SCAN's structures, in the DFT code, 2 runs (102 atoms): 31 to 32 s each on one H100."]}